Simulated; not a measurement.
{"subject": "Diffusion of the Sc vacancy along the Σ11 (113)[1-10] symmetric tilt boundary of Al3Sc (L12)", "series": ["Vacancies, alone or with a guest, diffusing along the Σ11 (113)[1-10] symmetric tilt boundary of Al3Sc (L12), in which the moving element changes", "Diffusion of the Sc vacancy along grain boundaries of Al3Sc (L12), in which the boundary changes"], "method": "Plane-wave PAW r²SCAN, at a cutoff of 330 eV, with no spin–orbit coupling, zero-point energy, tunnelling or entropy. The periodic cell has 176 sites and one defect, 10.0 Å from its images. Its size is fixed, as are the atoms at its second boundary, 13.8 Å away. The perfect crystal's cell has 108 sites, and meshes that are about as dense. A learned potential proposed the defect's forms and the hops between them, some of several atoms at once, within about 4.5 Å of the boundary. An optimiser of ours then relaxed on r²SCAN's forces the forms that might be lowest, and the forms and saddles of the lowest routes, aiming at 0.03 eV/Å, on 4 k-points and with a Gaussian smearing of 0.25 eV. Those runs had no spin. Hops in which atoms pass from site to site in a ring round the cell, or that take an antisite about half its width from the rest of the defect, were left out. Each relaxed hop was traced from end to end, in steps that move no atom by more than about 1 Å, so a short one may have no points but its ends and its top. No frequencies were calculated. Each energy is a single point on 18 k-points, with a search for lower electronic states, extrapolated from a smearing of 0.15 eV. There the program solves a few k-points and interpolates to the rest, and the search's trials take a coarser mesh. The other methods are such single points on r²SCAN's deciding structures, on 18 k-points, scaled to their own volume of Al3Sc: PBEsol (300 eV, lengths × 0.9961) and RPBE (300 eV, lengths × 1.0128). Lengths, charges and moments are r²SCAN's. A route is a chain of hops that carries the defect on without end, at least partly along the named direction, and its migration barrier is its highest point over that defect's lowest form. Either element could hop into the vacancy, making antisites near it (up to three in the search's starts), so the defect is any such group that lacks one Sc atom, and it travels whole. Routes that need a second vacancy are left out. The clean boundary has the crystal's composition, and a strongly bound defect may mean that a real one doesn't. Each migration barrier counts from the lowest state in its own cell, so where the boundary binds the mover it can have a higher one than the crystal and still carry more.", "known_errors": "In random cases without a gap, a second search, twice as hard and on another potential, changed the easiest direction's value by 0.03 eV on average (2% of the mean value), and by over 0.1 eV in 4 of 32, and the other direction's by 0.02 eV on average (1% of the mean value), and by over 0.1 eV in 3 of 32. In tests, mostly of metals' grain boundaries, a new search in a cell of about twice the area changed the easiest direction's value by 0.15 eV on average (8% of the mean value), and by over 0.1 eV in 7 of 12, and the other direction's by 0.13 eV on average (6% of the mean value), and by over 0.1 eV in 3 of 11. One ordered boundary or interface at 0 K isn't a real one, which is more disordered and has many routes. ", "lab_check": "Too few measurements could be compared to pass or fail our migration barriers in conducting compounds. The mean error of r²SCAN was 1.56 eV for 3 loosely measured activation energies of guests in films of TiN (205% of their size, with all of ours too high). Such measurements disagree widely, and a film may have open gaps between its grains.", "clean_boundary": {"method": "r²SCAN", "crystal": "L12", "sigma": 11, "disorientation_deg": 50.48, "energy_J_m2": 0.538, "excess_volume_A": 0.29, "work_of_separation_J_m2": 2.57, "roomiest_hole_radius_A": 2.23, "roomiest_hole_radius_in_the_bulk_A": 2.04, "repeat_in_coincidence_cells": 1, "found_by": "A search of 1,468 trials on interatomic potentials, ranked by the learned PET-MAD, varied the grains' slide, the boundary's number of atoms and its repeat, at the crystal's composition. r²SCAN relaxed the lowest candidates, and this is the lowest of those that ended soundly, or the simplest that ties with it."}, "in_the_perfect_crystal": [{"defect": "the Sc vacancy", "searched": {"PET-MAD": {"starts": 95, "forms": 62, "paths": 66}, "r²SCAN": {"forms": 9, "paths": 3}}, "forms": [{"form": "A", "emptiest_Sc_site_before_it_was_emptied": {"neighbours_A": {"Al": [2.89, 2.89, 2.89, 2.89, 2.89, 2.89, 2.89, 2.89, 2.89, 2.89, 2.89, 2.89]}, "next_atom_beyond_those_A": 4.09, "Voronoi_volume_A3": 17.1}, "nearest_atom_to_that_site_now_A": 2.82, "over_the_lowest_form_eV": {"r²SCAN": 0.0}}, {"form": "B", "antisites": ["Al on Sc, 2.9 Å from the empty site"], "element_of_the_empty_site": "Al", "emptiest_Al_site_before_it_was_emptied": {"neighbours_A": {"Al": [2.89, 2.89, 2.89, 2.89, 2.89, 2.89, 2.89, 2.89], "Sc": [2.89, 2.89, 2.89, 2.89]}, "next_atom_beyond_those_A": 4.09, "Voronoi_volume_A3": 17.1}, "nearest_atom_to_that_site_now_A": 2.63, "over_the_lowest_form_eV": {"r²SCAN": 1.62}}, {"form": "C", "antisites": ["Al on Sc, 5.0 Å from the empty site"], "element_of_the_empty_site": "Al", "emptiest_Al_site_before_it_was_emptied": {"neighbours_A": {"Al": [2.89, 2.89, 2.89, 2.89, 2.89, 2.89, 2.89, 2.89], "Sc": [2.89, 2.89, 2.89, 2.89]}, "next_atom_beyond_those_A": 4.09, "Voronoi_volume_A3": 17.1}, "nearest_atom_to_that_site_now_A": 2.86, "over_the_lowest_form_eV": {"r²SCAN": 1.8}}, {"form": "D", "antisites": ["Al on Sc, 4.1 Å from the empty site", "Sc on Al, 2.9 Å from the empty site"], "element_of_the_empty_site": "Sc", "emptiest_Sc_site_before_it_was_emptied": {"neighbours_A": {"Al": [2.89, 2.89, 2.89, 2.89, 2.89, 2.89, 2.89, 2.89, 2.89, 2.89, 2.89, 2.89]}, "next_atom_beyond_those_A": 4.09, "Voronoi_volume_A3": 17.1}, "nearest_atom_to_that_site_now_A": 2.64, "over_the_lowest_form_eV": {"r²SCAN": 2.86}}, {"form": "E", "antisites": ["Al on Sc, 4.1 Å from the empty site", "Sc on Al, 5.0 Å from the empty site"], "element_of_the_empty_site": "Sc", "emptiest_Sc_site_before_it_was_emptied": {"neighbours_A": {"Al": [2.89, 2.89, 2.89, 2.89, 2.89, 2.89, 2.89, 2.89, 2.89, 2.89, 2.89, 2.89]}, "next_atom_beyond_those_A": 4.09, "Voronoi_volume_A3": 17.1}, "nearest_atom_to_that_site_now_A": 2.8, "over_the_lowest_form_eV": {"r²SCAN": 2.98}}, {"form": "F", "antisites": ["Al on Sc, 5.8 Å from the empty site", "Sc on Al, 2.9 Å from the empty site"], "element_of_the_empty_site": "Sc", "emptiest_Sc_site_before_it_was_emptied": {"neighbours_A": {"Al": [2.89, 2.89, 2.89, 2.89, 2.89, 2.89, 2.89, 2.89, 2.89, 2.89, 2.89, 2.89]}, "next_atom_beyond_those_A": 4.09, "Voronoi_volume_A3": 17.1}, "nearest_atom_to_that_site_now_A": 2.76, "over_the_lowest_form_eV": {"r²SCAN": 3.02}}, {"form": "G", "antisites": ["Al on Sc, 5.8 Å from the empty site", "Sc on Al, 5.0 Å from the empty site"], "element_of_the_empty_site": "Sc", "emptiest_Sc_site_before_it_was_emptied": {"neighbours_A": {"Al": [2.89, 2.89, 2.89, 2.89, 2.89, 2.89, 2.89, 2.89, 2.89, 2.89, 2.89, 2.89]}, "next_atom_beyond_those_A": 4.09, "Voronoi_volume_A3": 17.1}, "nearest_atom_to_that_site_now_A": 2.8, "over_the_lowest_form_eV": {"r²SCAN": 3.03}}, {"form": "H", "antisites": ["Al on Sc, 4.1 Å from the empty site", "Sc on Al, 2.9 Å from the empty site"], "element_of_the_empty_site": "Sc", "emptiest_Sc_site_before_it_was_emptied": {"neighbours_A": {"Al": [2.89, 2.89, 2.89, 2.89, 2.89, 2.89, 2.89, 2.89, 2.89, 2.89, 2.89, 2.89]}, "next_atom_beyond_those_A": 4.09, "Voronoi_volume_A3": 17.1}, "nearest_atom_to_that_site_now_A": 2.55, "over_the_lowest_form_eV": {"r²SCAN": 3.15}}, {"form": "I", "antisites": ["Al on Sc, 2.9 Å from the empty site", "Al on Sc, 2.9 Å from the empty site", "Sc on Al, 4.1 Å from the empty site"], "element_of_the_empty_site": "Al", "emptiest_Al_site_before_it_was_emptied": {"neighbours_A": {"Al": [2.89, 2.89, 2.89, 2.89, 2.89, 2.89, 2.89, 2.89], "Sc": [2.89, 2.89, 2.89, 2.89]}, "next_atom_beyond_those_A": 4.09, "Voronoi_volume_A3": 17.1}, "nearest_atom_to_that_site_now_A": 2.54, "over_the_lowest_form_eV": {"r²SCAN": 3.81}}], "main_hops": [{"hop": 1, "between_forms": ["A", "B"], "atoms_that_move_A": [["Al", 2.56]], "Al_at_the_top": {"neighbours_A": {"Al": [2.62, 2.62, 2.62, 2.62, 2.92, 2.92]}, "next_atom_beyond_those_A": 3.34, "Voronoi_volume_A3": 20.1, "Bader_charge_e": -0.18}, "top_over_its_two_ends_eV": {"r²SCAN": [1.68, 0.07]}, "top_over_the_lowest_form_eV": {"r²SCAN": 1.68}}, {"hop": 2, "between_forms": ["D", "B"], "atoms_that_move_A": [["Sc", 2.65]], "Sc_at_the_top": {"neighbours_A": {"Al": [2.69, 2.69, 2.72, 2.72, 2.99, 3.11, 3.22], "Sc": [3.3]}, "next_atom_beyond_those_A": 3.64, "Voronoi_volume_A3": 21.7, "Bader_charge_e": 1.27}, "top_over_its_two_ends_eV": {"r²SCAN": [0.47, 1.71]}, "top_over_the_lowest_form_eV": {"r²SCAN": 3.32}}, {"hop": 3, "between_forms": ["I", "D"], "atoms_that_move_A": [["Al", 2.39]], "Al_at_the_top": {"neighbours_A": {"Al": [2.61, 2.61, 2.64, 2.64, 2.93, 3.19], "Sc": [2.89]}, "next_atom_beyond_those_A": 3.32, "Voronoi_volume_A3": 20.2, "Bader_charge_e": -0.13}, "top_over_its_two_ends_eV": {"r²SCAN": [0.07, 1.02]}, "top_over_the_lowest_form_eV": {"r²SCAN": 3.87}}], "lowest_route_in_any_direction": {"hops_in_a_repeat": 6, "repeat_A": 4.09, "highest_hop": 3, "migration_barrier_eV": {"r²SCAN": 3.87, "PBEsol": 3.52, "RPBE": 3.23}}}], "at_the_boundary": [{"defect": "the Sc vacancy", "searched": {"PET-MAD": {"starts": 789, "forms": 275, "paths": 491}, "r²SCAN": {"forms": 21, "paths": 16, "further_tops_looked_at": 4}}, "forms": [{"form": "A", "emptiest_Sc_site_before_it_was_emptied": {"height_A": 1.47, "neighbours_A": {"Al": [2.82, 2.82, 2.86, 2.86, 2.87, 2.89, 2.89, 3.01, 3.01, 3.07], "Sc": [2.94]}, "next_atom_beyond_those_A": 3.97, "Voronoi_volume_A3": 18.3}, "nearest_atom_to_that_site_now_A": 2.63, "over_the_lowest_form_eV": {"r²SCAN": 0.0}}, {"form": "B", "emptiest_Sc_site_before_it_was_emptied": {"height_A": 3.84, "neighbours_A": {"Al": [2.88, 2.88, 2.88, 2.88, 2.89, 2.89, 2.89, 2.89, 2.89, 2.89, 2.92, 2.92]}, "next_atom_beyond_those_A": 4.08, "Voronoi_volume_A3": 17.1}, "nearest_atom_to_that_site_now_A": 2.8, "over_the_lowest_form_eV": {"r²SCAN": 0.92}}, {"form": "C", "emptiest_Sc_site_before_it_was_emptied": {"height_A": 0.0, "neighbours_A": {"Al": [2.89, 2.89, 2.92, 2.92, 2.95, 2.95, 2.95, 2.95, 3.01, 3.01, 3.01, 3.01]}, "next_atom_beyond_those_A": 4.13, "Voronoi_volume_A3": 18.6}, "nearest_atom_to_that_site_now_A": 2.76, "over_the_lowest_form_eV": {"r²SCAN": 0.98}}, {"form": "D", "emptiest_Sc_site_before_it_was_emptied": {"height_A": 2.61, "neighbours_A": {"Al": [2.87, 2.87, 2.87, 2.88, 2.88, 2.89, 2.89, 2.89, 2.89, 2.9, 3.0, 3.0]}, "next_atom_beyond_those_A": 4.05, "Voronoi_volume_A3": 17.3}, "nearest_atom_to_that_site_now_A": 2.75, "over_the_lowest_form_eV": {"r²SCAN": 1.03}}, {"form": "E", "antisites": ["Al on Sc, 2.8 Å from the empty site"], "element_of_the_empty_site": "Al", "emptiest_Al_site_before_it_was_emptied": {"height_A": 3.85, "neighbours_A": {"Sc": [2.82, 2.87, 2.88, 2.88], "Al": [2.87, 2.88, 2.89, 2.89, 2.89, 2.89, 2.94, 2.95]}, "next_atom_beyond_those_A": 4.08, "Voronoi_volume_A3": 17.0}, "nearest_atom_to_that_site_now_A": 2.46, "over_the_lowest_form_eV": {"r²SCAN": 1.25}}, {"form": "F", "atoms_between_sites": ["Al"], "element_of_the_empty_site": "Al", "emptiest_Al_site_before_it_was_emptied": {"height_A": 2.55, "neighbours_A": {"Sc": [2.86, 2.88, 2.92, 2.95], "Al": [2.87, 2.88, 2.88, 2.88, 2.91, 2.92, 2.95, 2.98]}, "next_atom_beyond_those_A": 4.08, "Voronoi_volume_A3": 17.4}, "nearest_atom_to_that_site_now_A": 2.05, "over_the_lowest_form_eV": {"r²SCAN": 1.32}}, {"form": "G", "antisites": ["Al on Sc, 2.9 Å from the empty site"], "element_of_the_empty_site": "Al", "emptiest_Al_site_before_it_was_emptied": {"height_A": 1.39, "neighbours_A": {"Al": [2.77, 2.88, 2.88, 2.89, 2.89, 2.93, 2.93], "Sc": [2.87, 2.89, 2.89, 2.92]}, "next_atom_beyond_those_A": 4.05, "Voronoi_volume_A3": 17.8}, "nearest_atom_to_that_site_now_A": 2.41, "over_the_lowest_form_eV": {"r²SCAN": 2.14}}, {"form": "H", "antisites": ["Al on Sc, 4.1 Å from the empty site", "Sc on Al, 2.9 Å from the empty site"], "element_of_the_empty_site": "Sc", "emptiest_Sc_site_before_it_was_emptied": {"height_A": 2.61, "neighbours_A": {"Al": [2.87, 2.87, 2.87, 2.88, 2.88, 2.89, 2.89, 2.89, 2.89, 2.9, 3.0, 3.0]}, "next_atom_beyond_those_A": 4.05, "Voronoi_volume_A3": 17.3}, "nearest_atom_to_that_site_now_A": 2.59, "over_the_lowest_form_eV": {"r²SCAN": 2.17}}, {"form": "I", "antisites": ["Al on Sc, 4.1 Å from the empty site", "Sc on Al, 2.9 Å from the empty site"], "element_of_the_empty_site": "Sc", "emptiest_Sc_site_before_it_was_emptied": {"height_A": 2.61, "neighbours_A": {"Al": [2.87, 2.87, 2.87, 2.88, 2.88, 2.89, 2.89, 2.89, 2.89, 2.9, 3.0, 3.0]}, "next_atom_beyond_those_A": 4.05, "Voronoi_volume_A3": 17.3}, "nearest_atom_to_that_site_now_A": 2.58, "over_the_lowest_form_eV": {"r²SCAN": 2.2}}, {"form": "J", "antisites": ["Al on Sc, 5.7 Å from the empty site", "Sc on Al, 2.9 Å from the empty site"], "element_of_the_empty_site": "Sc", "emptiest_Sc_site_before_it_was_emptied": {"height_A": 1.47, "neighbours_A": {"Al": [2.82, 2.82, 2.86, 2.86, 2.87, 2.89, 2.89, 3.01, 3.01, 3.07], "Sc": [2.94]}, "next_atom_beyond_those_A": 3.97, "Voronoi_volume_A3": 18.3}, "nearest_atom_to_that_site_now_A": 2.49, "over_the_lowest_form_eV": {"r²SCAN": 2.22}}, {"form": "K", "antisites": ["Al on Sc, 4.1 Å from the empty site", "Sc on Al, 2.9 Å from the empty site"], "element_of_the_empty_site": "Sc", "emptiest_Sc_site_before_it_was_emptied": {"height_A": 1.47, "neighbours_A": {"Al": [2.82, 2.82, 2.86, 2.86, 2.87, 2.89, 2.89, 3.01, 3.01, 3.07], "Sc": [2.94]}, "next_atom_beyond_those_A": 3.97, "Voronoi_volume_A3": 18.3}, "nearest_atom_to_that_site_now_A": 2.64, "over_the_lowest_form_eV": {"r²SCAN": 2.22}}, {"form": "L", "antisites": ["Al on Sc, 4.1 Å from the empty site", "Sc on Al, 2.9 Å from the empty site"], "element_of_the_empty_site": "Sc", "emptiest_Sc_site_before_it_was_emptied": {"height_A": 1.47, "neighbours_A": {"Al": [2.82, 2.82, 2.86, 2.86, 2.87, 2.89, 2.89, 3.01, 3.01, 3.07], "Sc": [2.94]}, "next_atom_beyond_those_A": 3.97, "Voronoi_volume_A3": 18.3}, "nearest_atom_to_that_site_now_A": 2.63, "over_the_lowest_form_eV": {"r²SCAN": 2.28}}, {"form": "M", "antisites": ["Al on Sc, 5.7 Å from the empty site", "Sc on Al, 2.9 Å from the empty site"], "element_of_the_empty_site": "Sc", "emptiest_Sc_site_before_it_was_emptied": {"height_A": 3.84, "neighbours_A": {"Al": [2.88, 2.88, 2.88, 2.88, 2.89, 2.89, 2.89, 2.89, 2.89, 2.89, 2.92, 2.92]}, "next_atom_beyond_those_A": 4.08, "Voronoi_volume_A3": 17.1}, "nearest_atom_to_that_site_now_A": 2.62, "over_the_lowest_form_eV": {"r²SCAN": 2.29}}, {"form": "N", "antisites": ["Al on Sc, 5.7 Å from the empty site", "Sc on Al, 2.9 Å from the empty site"], "element_of_the_empty_site": "Sc", "emptiest_Sc_site_before_it_was_emptied": {"height_A": 3.84, "neighbours_A": {"Al": [2.88, 2.88, 2.88, 2.88, 2.89, 2.89, 2.89, 2.89, 2.89, 2.89, 2.92, 2.92]}, "next_atom_beyond_those_A": 4.08, "Voronoi_volume_A3": 17.1}, "nearest_atom_to_that_site_now_A": 2.67, "over_the_lowest_form_eV": {"r²SCAN": 2.69}}, {"form": "O", "antisites": ["Al on Sc, 5.7 Å from the empty site", "Sc on Al, 2.9 Å from the empty site"], "element_of_the_empty_site": "Sc", "emptiest_Sc_site_before_it_was_emptied": {"height_A": 1.47, "neighbours_A": {"Al": [2.82, 2.82, 2.86, 2.86, 2.87, 2.89, 2.89, 3.01, 3.01, 3.07], "Sc": [2.94]}, "next_atom_beyond_those_A": 3.97, "Voronoi_volume_A3": 18.3}, "nearest_atom_to_that_site_now_A": 2.61, "over_the_lowest_form_eV": {"r²SCAN": 2.81}}, {"form": "P", "antisites": ["Al on Sc, 2.9 Å from the empty site", "Al on Sc, 5.0 Å from the empty site", "Sc on Al, 2.9 Å from the empty site"], "element_of_the_empty_site": "Al", "emptiest_Al_site_before_it_was_emptied": {"height_A": 1.39, "neighbours_A": {"Al": [2.77, 2.88, 2.88, 2.89, 2.89, 2.93, 2.93], "Sc": [2.87, 2.89, 2.89, 2.92]}, "next_atom_beyond_those_A": 4.05, "Voronoi_volume_A3": 17.8}, "nearest_atom_to_that_site_now_A": 2.41, "over_the_lowest_form_eV": {"r²SCAN": 3.72}}, {"form": "Q", "antisites": ["Al on Sc, 3.0 Å from the empty site", "Al on Sc, 5.1 Å from the empty site"], "atoms_between_sites": ["Sc"], "element_of_the_empty_site": "Al", "emptiest_Al_site_before_it_was_emptied": {"height_A": 0.0, "neighbours_A": {"Al": [2.82, 2.92, 2.92, 2.93, 2.93, 2.96, 2.99, 2.99], "Sc": [3.0, 3.0, 3.01, 3.01]}, "next_atom_beyond_those_A": 4.08, "Voronoi_volume_A3": 18.5}, "nearest_atom_to_that_site_now_A": 2.27, "over_the_lowest_form_eV": {"r²SCAN": 3.81}}], "main_hops": [{"hop": 1, "between_forms": ["H", "K"], "atoms_that_move_A": [["Al", 2.67], ["Al", 2.51]], "Al_at_the_top": {"height_A": 2.55, "neighbours_A": {"Al": [2.56, 2.61, 2.68, 2.71, 2.79, 2.93], "Sc": [2.97, 3.15]}, "next_atom_beyond_those_A": 3.54, "Voronoi_volume_A3": 19.8}, "top_over_its_two_ends_eV": {"r²SCAN": [0.56, 0.51]}, "top_over_the_lowest_form_eV": {"r²SCAN": 2.72}}, {"hop": 2, "between_forms": ["I", "L"], "atoms_that_move_A": [["Al", 2.68], ["Al", 2.52]], "Al_at_the_top": {"height_A": 2.55, "neighbours_A": {"Al": [2.57, 2.61, 2.68, 2.7, 2.81, 2.94], "Sc": [2.96, 3.15]}, "next_atom_beyond_those_A": 3.54, "Voronoi_volume_A3": 19.8}, "top_over_its_two_ends_eV": {"r²SCAN": [0.6, 0.52]}, "top_over_the_lowest_form_eV": {"r²SCAN": 2.8}}, {"hop": 3, "between_forms": ["G", "K"], "atoms_that_move_A": [["Sc", 2.67]], "Sc_at_the_top": {"height_A": 1.33, "neighbours_A": {"Al": [2.72, 2.75, 2.75, 2.98, 2.99, 3.09, 3.34], "Sc": [3.1, 3.29]}, "next_atom_beyond_those_A": 3.71, "Voronoi_volume_A3": 22.2, "Bader_charge_e": 1.24}, "top_over_its_two_ends_eV": {"r²SCAN": [0.72, 0.64]}, "top_over_the_lowest_form_eV": {"r²SCAN": 2.86}}, {"hop": 4, "between_forms": ["G", "L"], "atoms_that_move_A": [["Sc", 2.64]], "Sc_at_the_top": {"height_A": 1.35, "neighbours_A": {"Al": [2.71, 2.77, 2.77, 2.97, 2.99, 3.12, 3.35], "Sc": [3.12, 3.3]}, "next_atom_beyond_those_A": 3.68, "Voronoi_volume_A3": 22.3, "Bader_charge_e": 1.25}, "top_over_its_two_ends_eV": {"r²SCAN": [0.73, 0.59]}, "top_over_the_lowest_form_eV": {"r²SCAN": 2.87}}, {"hop": 5, "between_forms": ["O", "P"], "atoms_that_move_A": [["Al", 2.82]], "Al_at_the_top": {"height_A": 1.34, "neighbours_A": {"Al": [2.56, 2.63, 2.75], "Sc": [2.8, 2.81]}, "next_atom_beyond_those_A": 3.14, "Voronoi_volume_A3": 20.9}, "top_over_its_two_ends_eV": {"r²SCAN": [1.02, 0.11]}, "top_over_the_lowest_form_eV": {"r²SCAN": 3.83}}, {"hop": 6, "between_forms": ["Q", "M"], "atoms_that_move_A": [["Al", 2.84], ["Al", 2.55]], "Al_at_the_top": {"height_A": 0.7, "neighbours_A": {"Al": [2.48, 2.64, 2.76, 2.91, 3.01, 3.04], "Sc": [2.76, 2.95]}, "next_atom_beyond_those_A": 3.52, "Voronoi_volume_A3": 19.8}, "top_over_its_two_ends_eV": {"r²SCAN": [0.27, 1.8]}, "top_over_the_lowest_form_eV": {"r²SCAN": 4.08}}, {"hop": 7, "between_forms": ["J", "Q"], "atoms_that_move_A": [["Al", 3.62]], "Al_at_the_top": {"height_A": 0.81, "neighbours_A": {"Al": [2.51, 2.7, 2.92], "Sc": [2.76, 2.77, 2.95]}, "next_atom_beyond_those_A": 3.37, "Voronoi_volume_A3": 21.8}, "top_over_its_two_ends_eV": {"r²SCAN": [1.92, 0.33]}, "top_over_the_lowest_form_eV": {"r²SCAN": 4.14}}, {"hop": 8, "between_forms": ["P", "N"], "atoms_that_move_A": [["Al", 3.05], ["Al", 2.74]], "Al_at_the_top": {"height_A": 2.13, "neighbours_A": {"Al": [2.58, 2.65, 3.06], "Sc": [2.78, 2.84, 2.88]}, "next_atom_beyond_those_A": 3.29, "Voronoi_volume_A3": 21.4}, "top_over_its_two_ends_eV": {"r²SCAN": [0.99, 2.02]}, "top_over_the_lowest_form_eV": {"r²SCAN": 4.71}}], "lowest_route_along_[1-10]": {"hops_in_a_repeat": 6, "repeat_A": {"[1-10]": 5.78, "[33-2]": 0.0}, "highest_hop": 4, "migration_barrier_eV": {"r²SCAN": 2.87, "PBEsol": 2.66, "RPBE": 2.48}}, "lowest_route_along_[33-2]": {"highest_hop": 8, "migration_barrier_eV": {"r²SCAN": 4.71, "PBEsol": 4.46, "RPBE": 4.05}}}], "result": {"in the perfect crystal": {"migration_barrier_eV": {"r²SCAN": 3.87, "PBEsol": 3.52, "RPBE": 3.23}}, "along [1-10]": {"migration_barrier_eV": {"r²SCAN": 2.87, "PBEsol": 2.66, "RPBE": 2.48}}, "along [33-2]": {"migration_barrier_eV": {"r²SCAN": 4.71, "PBEsol": 4.46, "RPBE": 4.05}}, "segregation_energy_eV_negative_if_bound": {"r²SCAN": -0.63, "PBEsol": -0.55, "RPBE": -0.5}, "easiest_top_over_the_lowest_state_in_the_perfect_crystal_eV": {"r²SCAN": 2.24, "PBEsol": 2.1, "RPBE": 1.99}, "easiest_direction_less_the_perfect_crystal_eV": {"r²SCAN": -1.0, "PBEsol": -0.86, "RPBE": -0.75}, "agreement": "The methods agree on the sign. In r²SCAN, PBEsol and RPBE the migration barrier is lower along the boundary. They span 0.25 eV, or 25% of the largest.", "with_the_segregation_energy_counted": {"about": "That difference plus the segregation energy is the change in the activation energy of the flux that this defect carries, while it's dilute and in equilibrium with the perfect crystal. A strongly bound one soon fills its sites, and then gains less. Another defect may carry more.", "easiest_direction_less_the_perfect_crystal_eV": {"r²SCAN": -1.64, "PBEsol": -1.42, "RPBE": -1.24}, "agreement": "The methods agree on the sign. In r²SCAN, PBEsol and RPBE that flux has a lower activation energy along the boundary. They span 0.40 eV, or 24% of the largest."}, "log10_rates": {"about": "The common logarithm of (kT/h) exp(−E/kT), per second, with that migration barrier as E. The prefactor is assumed, and entropies and correlation are left out, so it may be off by a few powers of ten. It's for a defect that is already there.", "at_100_C": {"easiest direction": {"r²SCAN": -25.9, "PBEsol": -23.0, "RPBE": -20.6, "spread": 5.3}, "perfect crystal": {"r²SCAN": -39.4, "PBEsol": -34.7, "RPBE": -30.7, "spread": 8.7}}, "at_400_C": {"easiest direction": {"r²SCAN": -8.3, "PBEsol": -6.8, "RPBE": -5.4, "spread": 2.9}, "perfect crystal": {"r²SCAN": -15.8, "PBEsol": -13.2, "RPBE": -11.0, "spread": 4.8}}}}, "structures": {"of": "the Sc vacancy, at the boundary, relaxed in r²SCAN", "cell_A": [[11.5587, 0.0, 0.0], [-2.8897, 9.584, 0.0], [0.0, 0.0, 27.6791]], "boundary_at_z_A": 13.84, "symbols": "Al Al Al Al Al Al Al Al Al Al Al Al Al Al Al Al Al Al Sc Sc Sc Sc Sc Sc Al Al Al Al Al Al Al Al Al Al Al Al Al Al Al Al Al Al Al Al Al Al Al Al Al Al Al Al Al Al Al Al Al Al Al Al Al Al Al Al Al Al Al Al Al Al Al Al Al Al Al Al Al Al Al Al Al Al Al Al Al Al Al Al Al Al Al Al Al Al Al Al Al Al Al Al Al Al Al Al Al Al Al Al Al Al Al Al Al Al Al Al Al Al Al Al Al Al Al Al Al Al Al Al Al Al Al Al Al Al Al Al Al Al Sc Sc Sc Sc Sc Sc Sc Sc Sc Sc Sc Sc Sc Sc Sc Sc Sc Sc Sc Sc Sc Sc Sc Sc Sc Sc Sc Sc Sc Sc Sc Sc Sc Sc Sc Sc Sc", "lowest_form_A": [[8.64, 9.56, 0.0], [4.34, 4.7, 0.0], [5.81, 9.56, 0.0], [2.9, 2.57, 1.35], [5.77, 2.57, 1.35], [7.22, 7.4, 1.39], [7.22, 7.4, 26.29], [5.77, 2.57, 26.32], [2.9, 2.57, 26.32], [14.42, 9.56, 0.0], [10.11, 4.7, 0.0], [11.59, 9.56, 0.0], [8.68, 2.57, 1.35], [11.55, 2.57, 1.35], [13.0, 7.4, 1.39], [13.0, 7.4, 26.29], [11.55, 2.57, 26.32], [8.68, 2.57, 26.32], [7.22, 4.83, 0.0], [4.34, 7.4, 1.47], [4.34, 7.4, 26.21], [13.0, 4.83, 0.0], [10.11, 7.4, 1.47], [10.11, 7.4, 26.21], [5.79, 5.19, 2.56], [2.88, 5.19, 2.56], [1.44, 0.46, 2.57], [4.34, 3.05, 3.82], [5.78, 7.84, 3.86], [2.89, 7.84, 3.86], [7.23, 5.66, 5.06], [5.78, 0.87, 5.08], [2.89, 0.87, 5.08], [2.89, 3.49, 6.33], [5.78, 3.49, 6.32], [4.33, 8.28, 6.33], [4.34, 1.32, 7.57], [5.78, 6.1, 7.55], [2.89, 6.1, 7.56], [2.89, 8.72, 8.8], [5.78, 8.71, 8.78], [1.46, 3.92, 8.82], [5.74, 1.76, 10.09], [2.93, 1.76, 10.1], [4.33, 6.52, 10.06], [7.23, 9.13, 11.28], [5.73, 4.32, 11.35], [2.93, 4.32, 11.35], [1.59, 2.16, 12.5], [2.88, 7.02, 12.48], [5.78, 7.02, 12.49], [0.03, 0.02, 13.84], [4.34, 5.0, 13.82], [2.83, -0.07, 13.83], [5.78, 7.03, 15.18], [2.9, 7.03, 15.18], [1.42, 2.17, 15.19], [2.89, 4.38, 16.34], [5.77, 4.38, 16.34], [7.22, 9.12, 16.4], [4.33, 6.54, 17.62], [2.91, 1.76, 17.6], [5.75, 1.76, 17.6], [1.45, 3.92, 18.86], [2.88, 8.72, 18.88], [5.78, 8.71, 18.9], [5.78, 6.09, 20.13], [2.89, 6.1, 20.12], [4.33, 1.32, 20.11], [4.33, 8.28, 21.35], [2.89, 3.49, 21.35], [5.78, 3.49, 21.35], [5.78, 0.88, 22.59], [2.89, 0.88, 22.59], [7.22, 5.66, 22.62], [2.89, 7.84, 23.82], [5.78, 7.84, 23.82], [4.33, 3.05, 23.86], [1.44, 0.46, 25.11], [2.88, 5.19, 25.12], [5.79, 5.19, 25.12], [11.57, 5.19, 2.56], [8.66, 5.19, 2.56], [7.22, 0.46, 2.57], [10.12, 3.05, 3.82], [11.56, 7.84, 3.86], [8.67, 7.84, 3.86], [13.0, 5.67, 5.07], [11.56, 0.88, 5.08], [8.67, 0.87, 5.08], [8.67, 3.49, 6.32], [11.56, 3.49, 6.33], [10.12, 8.27, 6.33], [10.12, 1.31, 7.55], [11.56, 6.09, 7.55], [8.67, 6.09, 7.55], [8.67, 8.71, 8.78], [11.56, 8.72, 8.8], [7.21, 3.91, 8.82], [11.58, 1.74, 10.02], [8.65, 1.74, 10.02], [10.12, 6.53, 10.05], [13.0, 9.24, 11.37], [11.59, 4.38, 11.3], [8.64, 4.38, 11.31], [7.08, 2.16, 12.5], [8.67, 7.0, 12.49], [11.56, 7.01, 12.48], [5.84, -0.06, 13.83], [10.11, 4.87, 13.83], [8.64, 0.02, 13.84], [11.54, 7.0, 15.18], [8.67, 7.01, 15.19], [7.24, 2.17, 15.19], [8.66, 4.39, 16.38], [11.57, 4.39, 16.38], [13.0, 9.17, 16.32], [10.11, 6.54, 17.64], [8.66, 1.74, 17.68], [11.57, 1.74, 17.68], [7.22, 3.92, 18.86], [8.67, 8.71, 18.9], [11.56, 8.72, 18.88], [11.56, 6.1, 20.12], [8.67, 6.09, 20.13], [10.11, 1.31, 20.14], [10.11, 8.28, 21.35], [8.67, 3.49, 21.36], [11.56, 3.49, 21.36], [11.56, 0.88, 22.6], [8.66, 0.88, 22.6], [13.0, 5.67, 22.61], [8.67, 7.84, 23.82], [11.56, 7.84, 23.82], [10.11, 3.05, 23.86], [7.22, 0.46, 25.11], [8.66, 5.19, 25.12], [11.57, 5.19, 25.12], [4.34, 0.41, 2.62], [1.45, 3.05, 3.85], [4.34, 5.66, 5.06], [7.23, 8.28, 6.32], [1.45, 1.31, 7.56], [4.34, 3.94, 8.81], [7.22, 6.54, 10.02], [4.35, 9.15, 11.22], [1.44, 4.77, 13.84], [4.33, 2.23, 15.0], [4.34, 9.18, 16.45], [7.22, 6.53, 17.66], [4.33, 3.94, 18.85], [1.45, 1.31, 20.11], [7.22, 8.28, 21.36], [4.33, 5.66, 22.62], [1.44, 3.05, 23.83], [4.34, 0.41, 25.06], [10.11, 0.41, 2.62], [7.22, 3.05, 3.84], [10.11, 5.66, 5.05], [13.0, 8.29, 6.33], [7.22, 1.31, 7.55], [10.11, 3.92, 8.84], [13.01, 6.55, 10.02], [10.1, 9.15, 11.22], [10.12, 2.19, 12.39], [7.23, 4.77, 13.84], [10.11, 2.18, 15.32], [10.1, 9.16, 16.45], [13.01, 6.55, 17.64], [10.11, 3.92, 18.86], [7.21, 1.31, 20.11], [13.0, 8.29, 21.35], [10.11, 5.66, 22.63], [7.22, 3.05, 23.83], [10.11, 0.41, 25.06]], "top_of_the_easiest_route_A": [[8.64, 9.56, 0.0], [4.34, 4.7, 0.0], [5.81, 9.56, 0.0], [2.9, 2.57, 1.35], [5.77, 2.57, 1.35], [7.22, 7.4, 1.39], [7.22, 7.4, 26.29], [5.77, 2.57, 26.32], [2.9, 2.57, 26.32], [14.42, 9.56, 0.0], [10.11, 4.7, 0.0], [11.59, 9.56, 0.0], [8.68, 2.57, 1.35], [11.55, 2.57, 1.35], [13.0, 7.4, 1.39], [13.0, 7.4, 26.29], [11.55, 2.57, 26.32], [8.68, 2.57, 26.32], [7.22, 4.83, 0.0], [4.34, 7.4, 1.47], [4.34, 7.4, 26.21], [13.0, 4.83, 0.0], [10.11, 7.4, 1.47], [10.11, 7.4, 26.21], [5.79, 5.2, 2.56], [2.89, 5.2, 2.56], [1.45, 0.47, 2.57], [4.34, 3.06, 3.82], [5.79, 7.85, 3.85], [2.89, 7.84, 3.86], [7.24, 5.68, 5.06], [5.78, 0.88, 5.06], [2.88, 0.88, 5.08], [2.9, 3.5, 6.33], [5.79, 3.51, 6.3], [4.34, 8.28, 6.32], [4.35, 1.32, 7.52], [5.79, 6.13, 7.55], [2.9, 6.11, 7.56], [2.93, 8.72, 8.8], [5.74, 8.78, 8.85], [1.48, 3.92, 8.83], [5.83, 1.64, 9.82], [3.0, 1.76, 10.12], [4.34, 6.66, 10.07], [7.19, 9.18, 11.28], [5.77, 4.64, 11.26], [2.97, 4.33, 11.34], [1.65, 2.14, 12.52], [2.91, 6.97, 12.46], [5.77, 7.13, 12.46], [0.02, 0.03, 13.84], [4.35, 4.87, 13.79], [2.83, -0.06, 13.84], [5.75, 7.02, 15.16], [2.89, 6.97, 15.18], [1.38, 2.16, 15.22], [2.86, 4.36, 16.37], [5.76, 4.37, 16.37], [7.2, 9.11, 16.42], [4.32, 6.52, 17.64], [2.87, 1.74, 17.66], [5.76, 1.74, 17.64], [1.43, 3.91, 18.88], [2.87, 8.7, 18.9], [5.76, 8.7, 18.91], [5.76, 6.08, 20.14], [2.87, 6.08, 20.13], [4.32, 1.3, 20.13], [4.32, 8.26, 21.36], [2.88, 3.48, 21.37], [5.76, 3.48, 21.36], [5.77, 0.87, 22.6], [2.88, 0.87, 22.6], [7.21, 5.66, 22.62], [2.88, 7.84, 23.82], [5.77, 7.84, 23.82], [4.33, 3.04, 23.86], [1.44, 0.46, 25.12], [2.88, 5.19, 25.12], [5.78, 5.18, 25.12], [11.57, 5.19, 2.56], [8.66, 5.19, 2.56], [7.23, 0.47, 2.56], [10.12, 3.06, 3.81], [11.56, 7.85, 3.85], [8.67, 7.85, 3.86], [13.01, 5.67, 5.06], [11.57, 0.89, 5.08], [8.68, 0.88, 5.06], [8.7, 3.52, 6.31], [11.57, 3.5, 6.33], [10.13, 8.29, 6.32], [10.12, 1.33, 7.56], [11.57, 6.1, 7.55], [8.69, 6.12, 7.53], [8.68, 8.74, 8.78], [11.6, 8.74, 8.8], [7.24, 3.94, 8.78], [11.59, 1.76, 10.04], [8.56, 1.74, 10.05], [10.13, 6.55, 10.06], [13.08, 9.2, 11.34], [11.6, 4.38, 11.31], [8.57, 4.37, 11.31], [4.33, 9.31, 11.48], [8.68, 7.03, 12.48], [11.59, 7.02, 12.49], [5.73, -0.19, 13.95], [10.1, 4.87, 13.82], [8.62, 0.04, 13.87], [11.52, 6.98, 15.19], [8.66, 7.02, 15.18], [7.19, 2.17, 15.15], [8.63, 4.38, 16.39], [11.54, 4.37, 16.39], [12.97, 9.12, 16.4], [10.09, 6.52, 17.65], [8.63, 1.74, 17.68], [11.54, 1.73, 17.69], [7.2, 3.91, 18.88], [8.65, 8.7, 18.91], [11.54, 8.7, 18.9], [11.54, 6.08, 20.14], [8.65, 6.08, 20.14], [10.1, 1.3, 20.15], [10.1, 8.26, 21.36], [8.65, 3.48, 21.36], [11.54, 3.48, 21.37], [11.55, 0.87, 22.61], [8.65, 0.87, 22.6], [12.99, 5.66, 22.62], [8.66, 7.84, 23.82], [11.55, 7.84, 23.82], [10.11, 3.04, 23.87], [7.22, 0.46, 25.12], [8.66, 5.19, 25.12], [11.56, 5.19, 25.12], [4.34, 0.42, 2.62], [1.45, 3.06, 3.84], [4.34, 5.67, 5.07], [7.23, 8.31, 6.32], [1.47, 1.32, 7.58], [4.36, 3.95, 8.81], [7.27, 6.59, 9.97], [5.83, 2.16, 12.48], [1.43, 4.73, 13.85], [4.28, 2.17, 15.2], [4.32, 9.15, 16.47], [7.2, 6.53, 17.66], [4.31, 3.92, 18.86], [1.43, 1.3, 20.13], [7.21, 8.27, 21.37], [4.32, 5.65, 22.63], [1.44, 3.04, 23.84], [4.33, 0.41, 25.06], [10.12, 0.42, 2.62], [7.23, 3.05, 3.84], [10.13, 5.67, 5.04], [13.01, 8.28, 6.3], [7.25, 1.34, 7.45], [10.12, 3.94, 8.85], [13.01, 6.54, 10.01], [10.12, 9.17, 11.22], [10.1, 2.23, 12.42], [7.23, 4.82, 13.86], [10.08, 2.17, 15.33], [10.09, 9.15, 16.47], [12.98, 6.52, 17.66], [10.09, 3.91, 18.87], [7.2, 1.3, 20.13], [12.99, 8.27, 21.36], [10.1, 5.65, 22.64], [7.22, 3.04, 23.84], [10.11, 0.41, 25.06]]}, "run_times": ["search for forms and paths on the learned potential PET-MAD (175 atoms): 9,885 s on 16 vCPUs (AMD EPYC).", "r²SCAN relaxations of forms, paths and saddles in the DFT code, 44 runs (107 to 175 atoms): 114 to 2,888 s each on 8 vCPUs (AMD EPYC, AMD EPYC 9755, Intel Xeon).", "search for forms and paths on the learned potential PET-MAD, 9 runs (107 to 175 atoms): 4 to 863 s each on 8 vCPUs (AMD EPYC).", "r²SCAN single point, with a search for lower electronic states, in the DFT code, 26 runs (175 to 176 atoms): 561 to 3,379 s each on 16 vCPUs (AMD EPYC, Intel Xeon).", "PBEsol stresses of the perfect crystal, for its lattice, in the DFT code (4 atoms): 5 s on 16 vCPUs (AMD EPYC).", "PBEsol single point, with a search for lower electronic states, in the DFT code, 5 runs (175 to 176 atoms): 190 to 467 s each on 16 vCPUs (AMD EPYC, Intel Xeon).", "RPBE stresses of the perfect crystal, for its lattice, in the DFT code (4 atoms): 5 s on 16 vCPUs (AMD EPYC).", "RPBE single point, with a search for lower electronic states, in the DFT code, 5 runs (175 to 176 atoms): 274 to 694 s each on 16 vCPUs (AMD EPYC, Intel Xeon).", "r²SCAN single point, with a search for lower electronic states, in the DFT code, 13 runs (107 to 108 atoms): 149 to 341 s each on 8 vCPUs (AMD EPYC).", "PBEsol single point, with a search for lower electronic states, in the DFT code, 3 runs (107 to 108 atoms): 74 to 85 s each on 8 vCPUs (AMD EPYC).", "RPBE single point, with a search for lower electronic states, in the DFT code, 3 runs (107 to 108 atoms): 95 to 136 s each on 8 vCPUs (AMD EPYC)."]}